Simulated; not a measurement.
{"formula": "Ru2Zn3", "space_group": "P4_132", "property": "Bader charges", "method": {"name": "r²SCAN, with Bader's analysis of the density", "program": "our DFT code", "known_error": "In our tests on over 100 crystals, our DFT code's and VASP's mean charges of an element differed by 0.01 e in the median, and by about 0.3 e at most, in perchlorates, where our DFT code's match a calculation with all the electrons."}, "notes": ["A Bader charge is not an oxidation state: in a salt it's usually smaller, and in an alloy it also counts how the atoms share the space.", "Our own script averages the atoms' charges, and gives any maximum of the density on a bond between two like atoms of a non-metal or metalloid to those atoms.", "Electrons between the atoms, as in an electride, count as an atom's unless the density has a maximum there."], "values": {"mean_charges_e": {"Ru": -0.38, "Zn": 0.25}, "mean_basin_volumes_Å3": {"Ru": 16.1, "Zn": 12.9}}, "structure": {"cell": {"a": 6.569}, "sites": [["Ru", "8c", 0.0693, 0.0693, 0.0693], ["Zn", "12d", 0.125, 0.2085, 0.4585]], "relaxed_in": "r²SCAN", "starting_structure": "a guess, made by putting other elements into another crystal's structure, and relaxing or resizing it with learned potentials"}, "ground_state": {"method": "r²SCAN", "program": "our DFT code", "energy_above_hull_meV_per_atom": 20, "magnetic_order": "none"}, "run_times": {"this_property": ["Our DFT code, r²SCAN single point with Bader charges (20 atoms, 500 k-points): 2.7 min on 4 vCPUs (Intel Xeon)."]}}